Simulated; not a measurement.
{"material": "Pm-3m LaMg(100) on P4mm PbTiO₃(100)", "family": "metals on semiconductors and insulators", "design": {"substrate": "PbTiO3", "film": "LaMg", "fit": 1}, "method": "One abrupt interface between two stoichiometric slabs in vacuum, at 0 K, with the film strained to the substrate. Indices are on the axes of each space group's standard setting. Each crystal was relaxed beforehand in r²SCAN+rVV10 in VASP. The learned potential PET-MAD ranked its faces and endings, and with D3 chose the arrangement, and but for magnetic metals and some other magnets set the film's thinning and inner displacements and each slab's far face, which DFT holds as they are. r²SCAN+rVV10 in our DFT code (PAW, 480 eV, dipole correction) relaxed up to 6 Å on each side of the interface, and the same atoms of each slab alone, for up to three pairs of endings. The values are those of the pair with the highest work of separation less the cost of its two cuts, which is the potential's less what the bare slabs gain in DFT. Band edges are those of the unstrained bulk crystals in HSE06, plus any spin–orbit shift from r²SCAN in VASP, lined up by the atoms' potentials in each slab's middle, and followed to the interface along any field there.", "check_against_measurements": {"summary": "The barriers were compared with published measurements on 249 pairs, whatever face was measured and with a pair's two barriers related by its measured gap, and were 0.45 eV off for electrons and 0.53 for holes (root mean square), with the largest misses on wide gaps. Their differences between two substrates under one metal beat predicting none, though for electrons only narrowly without the gaps of over 5 eV, but those between two metals on one substrate didn't: they were 0.44 eV off against 0.38, though 70% of those measured at 0.2 eV or more had the right sign. The works were compared with those of 62 pairs, mostly from liquid drops on ceramics or glass and then raised by 28% (the median by which the solid metals' calculated surface energies exceed their liquids' measured surface tensions), and were 0.76 J/m² too high on average, most of all on nitrides, SiC and diamond, and their differences were worse than predicting none (1.04 against 0.54 J/m²). The dipole is unchecked. Where two metals' barriers were calculated to differ by 0.65 eV or more, the measured difference was typically a third of that, so a ranking of metals is the calculation's, and may not hold in real contacts. The 25 electron barriers that were calculated at 0.6 eV or less, with 1.5 eV or more for holes, were 0.5 eV too low on average. About a fifth of the library was added after this comparison: most of its magnets, ordered alloys and semimetals, every crystal of over 24 atoms, and those with Pr, Nd or a noble gas. Eleven electron barriers with those metals, seven of them Cr's, were then 0.77 eV off, or 0.43 without Cr on BN, which was 2.2 eV too low. Three more were stopped unfinished.", "properties": {"electron barrier": {"bar": "missed, with an error in a change of substrate of 0.63 eV, against a bar of 0.40 and 1.31 for predicting no change", "least_change_taken_as_resolved": "0.65 eV"}, "hole barrier": {"bar": "missed, with an error in a change of substrate of 0.80 eV, against a bar of 0.40 and 1.71 for predicting no change", "least_change_taken_as_resolved": "0.8 eV"}}, "failed": {"a barrier's change between two metals on one substrate": "an error of 0.44 eV, against a bar of 0.40 and 0.38 for predicting no change", "work of separation": "an error in a change of 1.04 J/m², against a bar of 0.45 and 0.54 for predicting no change"}}, "known_limit": "Against measurements of liquid metals on crystals with a gap, this method's works of separation did worse than predicting no change. They are those of ideal, clean faces, and can be many times the measured ones, above all on diamond, SiC and nitrides.", "warnings": ["Nothing tests how far the two crystals would react in time, or whether this interface could be grown. Other faces, endings or oxygen contents can give very different values."], "caution": "Some of these results are doubtful; see the notes after them.", "substrate": {"formula": "PbTiO3", "space_group": "P4mm", "lattice_lengths_A": [3.895, 3.895, 4.133], "face": "(100)", "cells_in_the_ending": 1, "outer_planes_before_relaxing": "TiO₂, PbO at 1.9 Å", "on_the_relaxed_bare_face": "each element's outermost atom lies at a depth of 0.0 Å for O, 0.2 Å for Ti and 1.8 Å for Pb", "hse06_gap_eV": 2.86, "r2scan_rvv10_gap_without_spin_orbit_coupling_eV": 2.0, "spin_orbit_coupling_included": true, "bare_ionisation_energy_eV": 6.12, "bare_electron_affinity_eV": 3.27}, "film": {"formula": "LaMg", "space_group": "Pm-3m", "lattice_lengths_A": [3.963, 3.963, 3.963], "face": "(100)", "cells_in_the_ending": 1, "outer_planes_before_relaxing": "La, Mg at 2.0 Å", "on_the_relaxed_bare_face": "each element's outermost atom lies at a depth of 0.0 Å for La and 1.9 Å for Mg", "note": "The lattice lengths are the unstrained crystal's, and the bare levels the strained film's.", "bare_work_function_eV": 2.51}, "fit": "1 cell of LaMg(100) on 1 of PbTiO₃(100), with [001] along [010], in 16.1 Å² and 31 atoms; the film is strained by +4.3% and −1.7% in the plane and −2.1% along its normal", "values": {"electron_barrier_eV": 0.18, "hole_barrier_eV": 2.68, "work_of_separation_J_per_m2": 3.38, "shortest_distance_across_A": 2.49, "interface_dipole_eV": -0.94}, "standard_errors": {"electron_barrier_eV": 0.2, "hole_barrier_eV": 0.2, "interface_dipole_eV": 0.2}, "definitions": {"electron_barrier_eV": "The substrate's conduction edge less the Fermi level.", "hole_barrier_eV": "The Fermi level less the substrate's valence edge.", "work_of_separation_J_per_m2": "The energy to part the interface into two relaxed slabs, with the film still strained.", "shortest_distance_across_A": "The shortest distance between an atom of the substrate and one of the film.", "interface_dipole_eV": "How far joining raises the film's levels against the substrate's, from where a common vacuum level puts them.", "standard_errors": "Rough allowances for tied endings, a field in a slab, charge in r²SCAN's bands or a semimetal's gap on the k-mesh. They aren't statistical, and leave out the method's own error."}, "search": ["the learned potential PET-MAD, with D3's dispersion, relaxed 32 placings of 4 pairs of endings, and has a work of separation of 3.47 J/m² for this one", "PbTiO₃ ends, before relaxing and in one cell of its face, in TiO₂, PbO at 1.9 Å", "LaMg ends, before relaxing and in one cell of its face, in La, Mg at 2.0 Å"], "other_endings": [], "bonding": "shortest distance across 2.49 Å (La–O, the film's atom first); contacts within 1.17 times their covalent radii and 0.7 Å of both atoms' shortest: La–O 24.8 per nm² at 2.49–2.56 Å", "structure": {"cell_A": [[3.895, 0.0, 0.0], [0.0, 4.133, 0.0], [0.0, 0.0, 43.2]], "symbols": "Pb O Ti O O Pb O Ti O O Pb O Ti O O Pb O Ti O O Pb O Ti O O Mg La Mg La Mg La", "substrate_atoms": 25, "positions_from_the_learned_potential_A": [[0.01, 3.96, 7.06], [1.95, 2.58, 7.05], [1.95, 2.21, 8.9], [1.94, 0.44, 8.91], [3.89, 2.58, 8.93], [0.01, 4.12, 10.93], [1.94, 2.56, 10.9], [1.95, 2.23, 12.84], [1.95, 0.44, 12.84], [0.0, 2.54, 12.84], [0.0, 0.02, 14.79], [1.95, 2.54, 14.79], [1.95, 2.23, 16.73], [1.95, 0.44, 16.73], [0.0, 2.54, 16.73], [0.0, 0.02, 18.68], [1.95, 2.54, 18.68], [1.94, 2.27, 20.62], [1.95, 0.44, 20.7], [3.89, 2.55, 20.68], [3.89, 0.1, 22.43], [1.95, 2.53, 22.61], [1.95, 2.39, 24.52], [1.95, 0.38, 24.69], [0.0, 2.43, 24.8], [1.95, 2.41, 36.15], [0.0, 0.35, 34.22], [1.95, 2.42, 32.28], [3.9, 0.35, 30.4], [1.95, 2.42, 28.4], [3.89, 0.35, 26.24]], "relaxed_positions_A": [[0.01, 3.96, 7.06], [1.95, 2.58, 7.05], [1.95, 2.21, 8.9], [1.94, 0.44, 8.91], [3.89, 2.58, 8.93], [0.01, 4.12, 10.93], [1.94, 2.56, 10.9], [1.95, 2.23, 12.84], [1.95, 0.44, 12.84], [0.0, 2.54, 12.84], [0.0, 0.02, 14.79], [1.95, 2.54, 14.79], [1.95, 2.23, 16.73], [1.95, 0.44, 16.73], [0.0, 2.54, 16.73], [0.0, 0.02, 18.68], [1.95, 2.54, 18.68], [1.95, 2.27, 20.63], [1.95, 0.44, 20.71], [3.9, 2.57, 20.69], [3.89, 0.08, 22.43], [1.95, 2.56, 22.63], [1.95, 2.32, 24.54], [1.95, 0.38, 24.73], [0.0, 2.4, 24.84], [1.95, 2.39, 36.24], [-0.0, 0.33, 34.31], [1.95, 2.4, 32.37], [3.9, 0.33, 30.44], [1.95, 2.39, 28.45], [3.9, 0.29, 26.3]], "largest_force_eV_per_A": 0.04}, "notes_on_the_results": {"warnings": ["The Fermi level has reached r²SCAN's own conduction band, whose carriers hold it back, so the barriers are less sure. The edges are read just behind the relaxed atoms."]}, "run_times": ["structure search with the learned potential PET-MAD and D3 (31 atoms): 103 s on 16 vCPUs (Intel Xeon).", "r²SCAN+rVV10 potentials and edges of a bulk crystal in our DFT code (5 atoms): 4 s on 16 vCPUs (AMD EPYC).", "HSE06 band edges of a bulk crystal in our DFT code (5 atoms): 10 s on 16 vCPUs (AMD EPYC).", "r²SCAN+rVV10 relaxation of a slab in our DFT code, 2 runs (25 to 31 atoms): 38 to 62 s each on 16 vCPUs (Intel Xeon).", "r²SCAN+rVV10 single point of a slab in our DFT code, 2 runs (25 to 31 atoms): 36 to 52 s each on 16 vCPUs (Intel Xeon).", "r²SCAN+rVV10 relaxation of a slab in our DFT code (6 atoms): 34 s on 16 vCPUs (Intel Xeon).", "r²SCAN+rVV10 single point of a slab in our DFT code (6 atoms): 27 s on 16 vCPUs (Intel Xeon)."]}